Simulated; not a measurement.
{"film": "amorphous Ga–Zn oxide (Ga:Zn = 5:1)", "defect": "one H in an oxygen vacancy", "series": "Single H atoms in oxygen vacancies in amorphous Ga–Zn oxide (Ga:Zn = 5:1), from site to site", "method": "Plane-wave PAW DFT in our DFT code, at the one k-point (¼, ¼, ¼) and at the film's own fixed lattice. r²SCAN found the structures, with the middle of a smooth cutoff at 330 eV in the searches and then at 540 eV. HSE06, DD-PBE0 and HISS are single points at those structures, at 510 eV. DD-PBE0 has 1/ε∞ = 0.309 of exact exchange, by the film's calculated ε∞, and HISS is a double range-separated hybrid. An even number of electrons was relaxed without spin, and then tested for a lower magnetic state in r²SCAN, but in the hybrids only at saddles with a narrow gap. \"HSE06, relaxed\" is no single point, but has each structure converged again in HSE06. At each charge DFT relaxed starting structures about the site, and for a full shell that stayed there a learned potential proposed more. The lowest form at the site was taken, which needn't be the lowest in the cell. Where hops were searched, it then settled, step by step, into any lower minimum that it reaches with its electrons kept, either over less than 0.2 eV or, if that minimum is no hop away, by a way no higher than its lowest hop. Values are for the settled form unless they say otherwise. Only forms with the H on metal were searched, and a hydroxyl beside trapped electrons may lie lower. Further electrons count as the defect's if a metal within 4.2 Å of the H has a good share of them, so their trap may be a new bond beside it. Some starts at −1 moved metals or an O by 1 to 3 Å to make room for one, and how fast such a form arises is unknown. The learned potential followed up only the first round of those starts, and only where that gave a new or lower form. A hop moves an O or H by over 1.5 Å to another site, or changes what an H is bonded to. It keeps any trapped electrons at every minimum and saddle on its way, and in r²SCAN has a barrier back of at least 0.15 eV. Its barrier is r²SCAN's highest saddle over the start, with no zero-point energy or correction for images. Where it has several, those within 0.1 eV of that one were tested too, and some lower ones, as where its prefactor is large. Its rate adds the waiting time over any of them that lengthens the wait by a quarter or more in some method. An untested one may still be the slowest. A rate is along that one way, and counts no time in any minimum but the start. A hop's end may fall further. A single hop may be undone, so these aren't the activation energies of diffusion. Climbing-image nudged elastic bands (NEBs) ran towards the likeliest neighbouring minima. A saddle was sought at each hump, and any that converged was relaxed down both sides, until saddles, or NEBs with no hump, joined the two ends, or a few rounds had run. The lowest hops found are given, with each sort of end in turn. Rates are from harmonic transition-state theory with quantum modes and no thermal expansion, times Skodje and Truhlar's tunnelling factor for a parabolic barrier. A prefactor is one saddle's rate divided by exp(−barrier/kT), so it includes the zero-point energy, which the barrier leaves out. Every method's rate has r²SCAN's prefactor, in which any other mode within 15 cm⁻¹ of zero counts as 15. The modes are the whole cell's, at the lower cutoff. Structures and charges are r²SCAN's. In, Ga and Zn count as bonded to O within 2.65, 2.35 and 2.5 Å, and to H within 2.45, 2.2 and 2.25. A bond to O is broken or made if it passes that by 0.15 Å on both sides. Coordinates are in Å from the O, the vacant site, the H or the middle of two H.", "film's_making": "The film is modelled by 8 cubic, periodic and stoichiometric cells of 174 atoms, with no surface and no hydrogen of their own. A learned potential cooled each from a melt, at 10 K/ps from 1,900 to 700 K, at no pressure. r²SCAN relaxed the cells to zero pressure, though a cube keeps a shear stress of about 1 GPa, and aged them: it put a vacancy (neutral, and +2) or a proton at each O, or a hydride beside each metal atom, relaxed, undid that and relaxed again, and kept any form that was over 0.04 eV lower with no O–O or metal–metal bond. A wider search can still find lower ones. A sputtered or ALD film isn't made so, and its structure may differ.", "known_errors": "At 34 sites r²SCAN's search was repeated with twice the effort and another seed. Of their 50 lowest barriers, 37 stayed within 0.05 eV. The rest moved by a median of 24%, and three several-fold, mostly as the defect began in another form. At the full cutoff and with opposite finite differences, 12 hops' r²SCAN prefactors moved by 0.08 of a decade (root mean square; 20%), but the harmonic approximation itself wasn't tested. Converged again in cells eight times as large, in r²SCAN at the lower cutoff, 61 barriers moved by 0.10 eV (root mean square; 12% of their mean), and most where the defect rearranges the film widely. Nine more had saddles whose filled level lay over r²SCAN's conduction edge or within 0.3 eV of it, and at least four of those ionised. Even with their electrons kept at the defect, the nine fell by 25% on average (17% in HSE06 at those structures), and two by over 75%. At the same structures, 31 r²SCAN barriers differed in VASP by 0.05 eV (root mean square; 6%). Against the RPA at the same structures, 36 barriers of defects with H were on average 12% lower in r²SCAN, and 7 to 8% in HSE06 and DD-PBE0, while HISS's scattered by 12%. For 24 of bare vacancies, the root mean square difference was 5% in HSE06 and DD-PBE0, 10% in r²SCAN and 14% in HISS.", "lab_check": "We found no measured barrier or rate that is known to be this defect's, so these values are unchecked. Models of films' anneals and transistors' drift that were built on like calculations have missed their tests against measurements.", "cell": {"atoms": "Ga60 Zn12 O102", "side_Å": 12.77, "film's_density_g/cm³": 5.2}, "site": "cell 1, site 154 (Ga2Zn), an O that was chosen at random, apart from its cell's others", "charges": [{"charge": "+1", "start": {"vacant_O_site_in_the_perfect_film": {"its_metals_(and_how_many_O_each_has)": "Ga at 1.85 Å (4 O), Ga at 1.88 Å (5 O), Zn at 2.02 Å (4 O)", "Bader_charge_e": -1.3, "electron's_potential_energy_over_the_mean_at_O_eV": 0.15}, "hydrogen_is": "H on metal", "hydrogen": [{"nearest_O_Å": 2.601, "its_metals": "Ga at 1.64 Å (3 O), Ga at 1.94 Å (4 O)", "Bader_charge_e": -0.45}]}, "search": "49 relaxations at neighbouring places, 38 NEBs and 37 saddles", "hops": [{"hop": "from H on metal to a hydroxyl", "saddles_on_the_way": 2, "H_moves_Å": [2.55], "film's_change": {"furthest_move": "Zn by 3.11 Å", "move_over_0.5_Å": "1 Zn, 1 O and 1 Ga", "bonds_broken": "1 Ga–O and 4 Zn–O", "bonds_made": "1 Ga–O and 3 Zn–O"}, "saddle": {"its_unstable_mode_moves_most": "H", "hydrogen": [{"nearest_O_Å": 1.416, "next_O_Å": 2.64, "between_those_O_Å": 2.79, "nearest_O's_metals": "Ga at 1.84 Å (4 O), Zn at 1.86 Å (4 O)", "its_metals": "Ga at 1.72 Å (3 O)", "Bader_charge_e": -0.01}], "atoms_within_3.5_Å_of_the_moving_H_xyz": "H 0.00 0.00 0.00; O -0.29 1.35 -0.33; Ga -0.09 -1.02 1.38; Zn 1.18 1.73 -1.40; Ga -1.97 1.29 -1.09; Ga 0.74 -1.96 -1.59; O -2.62 -0.19 -0.23; O 0.26 0.17 2.83; O -1.07 -1.66 -2.13; Ga -2.33 -1.91 -0.81; O -1.87 -0.94 2.34; O -1.59 -2.82 0.58; O 0.75 -2.53 2.08; O 2.35 -1.24 -2.13", "imaginary_wavenumber_cm⁻¹": 1110}, "end": {"hydrogen_is": "a hydroxyl", "hydrogen": [{"nearest_O_Å": 0.971, "next_O_Å": 2.38, "between_those_O_Å": 3.34, "nearest_O's_metals": "Ga at 1.92 Å (4 O), Zn at 1.96 Å (4 O)", "Bader_charge_e": 0.61}], "trapped_electrons": {"of_the_highest_filled_level": "Ga with 3 O has 21% (and gains 0.64 e), Ga with 3 O has 20% (and gains 0.63 e)", "closest_of_those_metals": "Ga–Ga at 2.60 Å, against 3.23 in the perfect film"}}, "end_over_the_start_eV": {"r²SCAN": 0.69, "HSE06": 0.61, "DD-PBE0": 0.67, "HISS": 0.82, "HSE06, relaxed": 0.62}, "barrier_eV": {"r²SCAN": 1.7, "HSE06": 1.7, "DD-PBE0": 1.76, "HISS": 1.91, "HSE06, relaxed": 1.7}, "barrier's_range_across_methods": {"eV": 0.21, "percent_of_their_mean": 12}, "repeats": [{"method": "Exact exchange with RPA correlation in our DFT code, on r²SCAN's orbitals, with a screening cutoff of 200 eV and at the same k-point and structures. The program warns of so coarse a mesh, but in one InGaZnO₄ cell a 2×2×2 one moved a level and two barriers by under 0.01 eV (about 1% of a barrier).", "barrier_eV": 1.88}], "zero-point_change_eV": -0.05, "rates": {"100 °C": {"prefactor_THz": 34.0, "log10_of_the_rate_per_second": {"r²SCAN": -9.4, "HSE06": -9.4, "DD-PBE0": -10.3, "HISS": -12.3, "HSE06, relaxed": -9.5}, "range_in_decades": 2.9, "H's_rate_over_D's": 3.0}, "250 °C": {"prefactor_THz": 16.0, "log10_of_the_rate_per_second": {"r²SCAN": -3.2, "HSE06": -3.2, "DD-PBE0": -3.8, "HISS": -5.2, "HSE06, relaxed": -3.2}, "range_in_decades": 2.1, "H's_rate_over_D's": 2.0}, "400 °C": {"prefactor_THz": 12.0, "log10_of_the_rate_per_second": {"r²SCAN": 0.3, "HSE06": 0.4, "DD-PBE0": -0.1, "HISS": -1.2, "HSE06, relaxed": 0.3}, "range_in_decades": 1.6, "H's_rate_over_D's": 1.7}}}, {"hop": "from H on metal to a hydroxyl", "saddles_on_the_way": 2, "H_moves_Å": [2.68], "film's_change": {"furthest_move": "Zn by 3.04 Å", "move_over_0.5_Å": "1 Zn, 1 O and 2 Ga", "bonds_broken": "2 Ga–O and 4 Zn–O", "bonds_made": "2 Ga–O and 3 Zn–O"}, "saddle": {"its_unstable_mode_moves_most": "H", "hydrogen": [{"nearest_O_Å": 1.468, "its_metals": "Ga at 1.65 Å (3 O)", "Bader_charge_e": -0.05}], "atoms_within_3.5_Å_of_the_moving_H_xyz": "H 0.00 0.00 0.00; O 0.26 -0.99 1.05; Ga -0.78 1.44 0.21; Ga 1.48 -1.99 0.20; O -2.14 -1.25 -0.35; Ga 0.24 -0.42 -2.50; O 0.26 -2.02 -1.54; O -0.27 2.07 1.90; O -2.37 0.85 1.37; O 2.38 1.39 1.17; O 2.82 -1.04 -0.69; Zn 0.30 -1.46 2.92; O -0.91 2.98 -1.01; Ga -2.84 -0.32 -1.72; Ga -1.34 -2.94 -0.91; Ga -2.88 -1.14 1.37; O -1.55 -0.04 -3.01; Ga 1.28 1.55 2.74", "imaginary_wavenumber_cm⁻¹": 1141}, "end": {"hydrogen_is": "a hydroxyl", "hydrogen": [{"nearest_O_Å": 0.971, "next_O_Å": 1.84, "between_those_O_Å": 2.81, "nearest_O's_metals": "Ga at 1.87 Å (5 O), Zn at 2.03 Å (5 O)", "Bader_charge_e": 0.59}], "trapped_electrons": {"of_the_highest_filled_level": "Ga with 3 O has 21% (and gains 0.68 e), Ga with 3 O has 19% (and gains 0.59 e)", "closest_of_those_metals": "Ga–Ga at 2.65 Å, against 3.23 in the perfect film"}}, "end_over_the_start_eV": {"r²SCAN": 0.87, "HSE06": 0.8, "DD-PBE0": 0.89, "HISS": 1.09, "HSE06, relaxed": 0.8}, "barrier_eV": {"r²SCAN": 2.39, "HSE06": 2.44, "DD-PBE0": 2.57, "HISS": 2.79, "HSE06, relaxed": 2.45}, "barrier's_range_across_methods": {"eV": 0.41, "percent_of_their_mean": 16}, "zero-point_change_eV": -0.09, "rates": {"100 °C": {"prefactor_THz": 210.0, "log10_of_the_rate_per_second": {"r²SCAN": -17.9, "HSE06": -18.7, "DD-PBE0": -20.3, "HISS": -23.4, "HSE06, relaxed": -18.7}, "range_in_decades": 5.5, "H's_rate_over_D's": 2.9}, "250 °C": {"prefactor_THz": 82.0, "log10_of_the_rate_per_second": {"r²SCAN": -9.1, "HSE06": -9.6, "DD-PBE0": -10.8, "HISS": -13.0, "HSE06, relaxed": -9.7}, "range_in_decades": 3.9, "H's_rate_over_D's": 1.9}, "400 °C": {"prefactor_THz": 57.0, "log10_of_the_rate_per_second": {"r²SCAN": -4.1, "HSE06": -4.5, "DD-PBE0": -5.5, "HISS": -7.2, "HSE06, relaxed": -4.6}, "range_in_decades": 3.1, "H's_rate_over_D's": 1.7}}}, {"hop": "H moves among the metals", "saddles_on_the_way": 1, "H_moves_Å": [3.57], "film's_change": {"furthest_move": "O by 0.73 Å", "move_over_0.5_Å": "1 O", "bonds_made": "1 Ga–O"}, "saddle": {"its_unstable_mode_moves_most": "H", "hydrogen": [{"nearest_O_Å": 2.195, "its_metals": "Ga at 1.60 Å (4 O), Ga at 2.11 Å (4 O)", "Bader_charge_e": -0.45}], "atoms_within_3.5_Å_of_the_moving_H_xyz": "H 0.00 0.00 0.00; Ga -0.63 1.35 0.59; Ga -1.04 -1.63 0.85; O 0.16 -2.13 -0.50; O -1.20 -0.12 1.91; O 0.11 1.96 -1.22; Ga -0.37 -1.87 -2.29; Ga 2.01 -2.21 -0.20; O 0.20 2.32 1.92; Ga 0.55 1.13 -2.80; O -2.15 2.40 0.10; O 0.82 -0.70 -3.04; O -0.29 -2.55 2.35", "imaginary_wavenumber_cm⁻¹": 300}, "end": {"hydrogen_is": "H on metal", "hydrogen": [{"nearest_O_Å": 2.349, "its_metals": "Ga at 1.69 Å (4 O), Ga at 1.88 Å (4 O)", "Bader_charge_e": -0.47}]}, "end_over_the_start_eV": {"r²SCAN": 2.06, "HSE06": 2.11, "DD-PBE0": 2.16, "HISS": 2.27, "HSE06, relaxed": 2.11}, "barrier_eV": {"r²SCAN": 2.6, "HSE06": 2.61, "DD-PBE0": 2.63, "HISS": 2.68, "HSE06, relaxed": 2.6}, "barrier's_range_across_methods": {"eV": 0.08, "percent_of_their_mean": 3}, "zero-point_change_eV": 0.0, "rates": {"100 °C": {"prefactor_THz": 65.0, "log10_of_the_rate_per_second": {"r²SCAN": -21.3, "HSE06": -21.5, "DD-PBE0": -21.7, "HISS": -22.4, "HSE06, relaxed": -21.3}, "range_in_decades": 1.1, "H's_rate_over_D's": 1.2}, "250 °C": {"prefactor_THz": 79.0, "log10_of_the_rate_per_second": {"r²SCAN": -11.1, "HSE06": -11.3, "DD-PBE0": -11.5, "HISS": -11.9, "HSE06, relaxed": -11.2}, "range_in_decades": 0.8, "H's_rate_over_D's": 1.2}, "400 °C": {"prefactor_THz": 88.0, "log10_of_the_rate_per_second": {"r²SCAN": -5.5, "HSE06": -5.6, "DD-PBE0": -5.8, "HISS": -6.1, "HSE06, relaxed": -5.5}, "range_in_decades": 0.6, "H's_rate_over_D's": 1.2}}}]}], "note_on_the_runs": "A run of rough relaxations has up to four, with the time of all and the steps of the longest.", "run_times": ["rough r²SCAN relaxations of a search, in our DFT code, 18 runs (174 atoms): 507 to 2,962 s each on 4 vCPUs (AMD EPYC, Intel Xeon).", "rough r²SCAN bands, with their saddles and descents, in our DFT code, 32 runs (174 atoms): 498 to 11,197 s each on 4 vCPUs (AMD EPYC, Intel Xeon).", "rough r²SCAN bands, with their saddles and descents, in our DFT code, 6 runs (174 atoms): 507 to 2,203 s each on 8 vCPUs (AMD EPYC, Intel Xeon).", "r²SCAN saddle search and single point, in our DFT code, 3 runs (174 atoms): 14 to 18 s each on one H100.", "single points in HSE06, DD-PBE0, HISS, with the search for lower states, in our DFT code, 6 runs (174 atoms): 37 to 48 s each on one H100.", "HSE06 saddle search and single point, in our DFT code, 3 runs (174 atoms): 25 to 29 s each on one H100.", "r²SCAN relaxation and single point, in our DFT code, 3 runs (174 atoms): 12 to 14 s each on one H100.", "HSE06 relaxation and single point, in our DFT code, 3 runs (174 atoms): 22 to 36 s each on one H100.", "the whole cell's rough r²SCAN force constants, by finite differences, in our DFT code, 4 runs (174 atoms): 171 to 192 s each on one H100.", "single point with r²SCAN, then the RPA, in our DFT code, 2 runs (174 atoms): 88 s each on one H100."]}